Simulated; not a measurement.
{"formula": "Ca3Ni6PtC2", "space_group": "R-3m", "property": "orbital make-up of the electronic states", "method": {"name": "r²SCAN, with Löwdin's projections of the states", "program": "our DFT code", "known_error": "In our tests on 61 crystals, our DFT code and VASP agreed within 0.05 eV on a centre and 1 point on a share nine times in ten, but another choice of orbitals often changes a share by 10 to 60% of itself, and typically moves a centre by 0.1 eV, or by 0.3 for an early metal's d and 0.7 for a metal's p."}, "notes": ["Our DFT code projects the states on free atoms' orbitals, made orthogonal by Löwdin's method, and our own script averages over energy, so counts and shares are approximate.", "A shell's centre is the mean energy of the middle 80% of its filled states, over all its element's atoms, and its marks are the means around their 10% and 90% points. Its count includes its share of the bonds, so a formally empty shell has one too.", "Energies are from the Fermi level, and states are counted down to −12 eV, or −17 for C 2p. A shell may have gaps between its marks, so its centre is a mean and needn't be a level. Weight in a distant band can pull a mark far out, and the centre too.", "Densities of states are of both spins, and are converged to about 5%, except beside narrow peaks and in dips. Those at the Fermi level are averaged over about 0.1 eV, so beside a steep edge they take in its tail.", "The rest of the states lies in shells that aren't named, such as most elements' outer s, or in no orbital, as between the atoms. Most metals' empty p shells aren't projected on, so their neighbours' counts and shares take in part of that weight.", "The empty d shell of Ca is projected on for the shares, and not for the counts.", "The d shell of Ca is wide enough to take in part of the neighbours' states, so its weight at the Fermi level can be too high.", "These states are calculated without spin–orbit coupling, which would split Pt 5d."], "structure": {"cell": {"a": 5.141, "c": 21.063}, "sites": [["Ca", "3a", 0, 0, 0], ["Ca", "6c", 0, 0, 0.146], ["Ni", "18h", 0.1642, 0.8358, 0.3928], ["Pt", "3b", 0, 0, 0.5], ["C", "6c", 0, 0, 0.3306]], "relaxed_in": "r²SCAN", "starting_structure": "a guess, made by putting other elements into another crystal's structure, and relaxing or resizing it with learned potentials"}, "values": {"filled_shells": {"Ni 3d": {"electrons_per_atom": 8.8, "centre_eV": -2.19, "lower_mark_eV": -4.3, "upper_mark_eV": -1.1}, "Pt 5d": {"electrons_per_atom": 9.3, "centre_eV": -3.44, "lower_mark_eV": -4.1, "upper_mark_eV": -1.6}, "C 2p": {"electrons_per_atom": 3.6, "centre_eV": -5.52, "lower_mark_eV": -6.9, "upper_mark_eV": -1.9}}, "states_at_the_fermi_level_per_eV_per_atom": 0.28, "mean_states_per_eV_per_atom_in_ranges_from_the_fermi_level": {"−1.5 to 0 eV": 1.0, "−0.3 to 0 eV": 0.47, "0 to 0.3 eV": 0.2, "0 to 1.5 eV": 0.42}, "shares_at_the_fermi_level_percent": {"Ni 3d": 60, "C 2p": 14, "Ca 3d": 8, "Pt 5d": 3, "the rest": 15}, "states_at_the_fermi_level_per_eV_per_atom_of_its_element": {"Ca 3d": 0.09, "Ni 3d": 0.34, "Pt 5d": 0.1, "C 2p": 0.23}}, "ground_state": {"method": "r²SCAN", "program": "our DFT code", "energy_above_hull_meV_per_atom": 0, "magnetic_order": "none"}, "notes_on_the_results": {"notes": ["Within 1.5 eV of the Fermi level the density of states, per eV and atom and averaged over about 0.1 eV, is highest (2.89) at −1.35 eV. Within 1.5 eV of the Fermi level it is lowest (0.18) at +0.15 eV."]}, "run_times": {"this_property": ["Our DFT code, r²SCAN single point with density of states, 2 runs (12 atoms, 8×8×8 k-mesh, 15×15×15 k-mesh for the density of states): 30 to 31 s each on 16 vCPUs (AMD EPYC).", "Of these, the runs added for the analysis of the shells (methods run: r²SCAN) used 8.0 vCPU-minutes.", "Of these, the runs added for the analysis of the Fermi level (methods run: r²SCAN) used 8.3 vCPU-minutes.", "A calculation may also rest on runs that weren't added for it."]}}